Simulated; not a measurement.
{"formula": "Fr3Ag3As2", "space_group": "R-3m", "property": "Bader charges", "method": {"name": "r²SCAN+rVV10, with Bader's analysis of the density", "program": "our DFT code", "known_error": "In our tests on over 100 crystals, our DFT code's and VASP's mean charges of an element differed by 0.01 e in the median, and by about 0.3 e at most, in perchlorates, where our DFT code's match a calculation with all the electrons."}, "notes": ["A Bader charge is not an oxidation state: in a salt it's usually smaller, and in an alloy it also counts how the atoms share the space.", "Our own script averages the atoms' charges, and gives any maximum of the density on a bond between two like atoms of a non-metal or metalloid to those atoms.", "The values leave out spin–orbit coupling.", "The remaining notes are on the crystal's structure and ground state.", "Nearly all the compounds of Fr from which the hull is built are copies of like elements' compounds, so a missing competing phase is likelier than usual.", "The gap in r²SCAN+rVV10 is typically 20 to 30% too narrow, by our tests."], "structure": {"cell": {"a": 6.483, "c": 22.163}, "sites": [["Fr", "3a", 0, 0, 0], ["Fr", "6c", 0, 0, 0.4091], ["Ag", "9d", 0.5, 0, 0.5], ["As", "6c", 0, 0, 0.2439]], "relaxed_in": "r²SCAN+rVV10", "starting_structure": "a guess, made by putting other elements into another crystal's structure, with its cell estimated from like compounds, by learned potentials and a fit to DFT's volumes"}, "values": {"mean_charges_e": {"Fr": 0.72, "Ag": -0.13, "As": -0.88}, "mean_basin_volumes_Å3": {"Fr": 40.7, "Ag": 26.4, "As": 33.8}}, "ground_state": {"method": "r²SCAN+rVV10", "program": "our DFT code", "energy_above_hull_meV_per_atom": 0, "magnetic_order": "none"}, "run_times": {"this_property": ["Our DFT code, r²SCAN+rVV10 single point with Bader charges (8 atoms, 196 k-points): 77 s on 4 vCPUs (Intel Xeon)."]}}